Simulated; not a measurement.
{"formula": "Sc5Au2In4", "space_group": "Pbam", "property": "plasma frequency and Fermi velocity", "method": {"name": "r²SCAN", "program": "The DFT code and BoltzTraP2 26.3.1", "known_error": "In our tests on 28 metals, its plasma frequencies missed the measured ones by 13% in the median and were mostly too high, most of all in the magnets Fe and FeSn, at 1.7 and 2.6 times the measured."}, "notes": ["BoltzTraP2 interpolated the bands from 885 irreducible k-points. The sums over the Fermi surface are at 300 K, without spin–orbit coupling. The plasma frequency is Drude's, unscreened. All electrons are taken to have one mean free path λ, which isn't calculated. Correlations that make electrons heavier are left out.", "These are the figures of the magnetic order that is given, and can change much with that order."], "caution": "The crystal's structure or ground state is in some doubt; see the notes after the results.", "structure": {"cell": {"a": 7.795, "b": 17.616, "c": 3.418}, "sites": [["Sc", "2a", 0, 0, 0], ["Sc", "4g", 0.1268, 0.4224, 0], ["Sc", "4g", 0.2427, 0.2175, 0], ["Au", "4h", 0.0344, 0.3048, 0.5], ["In", "4h", 0.0767, 0.8532, 0.5], ["In", "4h", 0.2075, 0.5659, 0.5]], "relaxed_in": "r²SCAN", "starting_structure": "a guess, made by putting other elements into another crystal's structure, and relaxing or resizing it with learned potentials"}, "values": {"plasma_frequency_eV": 2.73, "rms_fermi_velocity_1e5_m_per_s": 3.36, "resistivity_times_mean_free_path_1e-16_ohm_m2": 26.0, "lowest_plasma_frequency_eV": 1.39, "highest_plasma_frequency_eV": 3.82, "resistivity_times_mean_free_path_along_best_axis_1e-16_ohm_m2": 15.6, "resistivity_times_mean_free_path_along_worst_axis_1e-16_ohm_m2": 61.9}, "ground_state": {"method": "r²SCAN", "program": "dft", "energy_above_hull_meV_per_atom": 0, "magnetic_order": "antiferromagnetic", "kind_of_order_is_decided_in_this_method": false}, "notes_on_the_results": {"notes": ["The plasma frequency is 3.82 eV along c, 2.41 along a and 1.39 along b, with a root mean square of 2.73. On their own k-mesh, these sums have 0.54 states per eV and atom at the Fermi level.", "The resistivity times λ is 15.6 × 10⁻¹⁶ Ω m² along c, 28.2 along a and 61.9 along b, with a harmonic mean of 26.0.", "The remaining notes are on the crystal's structure and ground state.", "The magnetic order is undecided, since the lowest states are too close to rank with confidence. DFT often gives a metal weak moments that the real one lacks, so this one's may not be real."]}, "run_times": {"this_property": ["r²SCAN single point with band energies, 8 runs (22 atoms, 200 k-points, spin-polarised): from 2.5 min (bands at 55 k-points) to 9.2 min (bands at 320 k-points) on 16 vCPUs (Intel Xeon), summing to 48 min.", "BoltzTraP2, band interpolation and Boltzmann transport, 4 runs (22 atoms, 26 bands): from 5 s (333 irreducible k-points) to 11 s (885 irreducible k-points) on 4 vCPUs (AMD EPYC), summing to 28 s.", "Together these used 13 vCPU-hours."]}}